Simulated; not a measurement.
{"property": "wetting of a surface by a metal: the energies of its first pseudomorphic layers", "metal": "V", "substrate": "bare TiN(111), ending in Ti", "series": ["Whole layers on bare TiN(111), ending in Ti, by the metal", "Whole layers of V, by the substrate"], "slab": "The slab was cut from the bulk crystal, with 7 atomic layers, of which 4 are Ti. The lowest 3 are held at the bulk's places. A held layer of O covers its back. Its cell has 8 atoms. This slab's lowest state is magnetic in r²SCAN+rVV10, and more weakly so in RPBE, which wasn't checked against a measurement.", "method": "Plane-wave PAW DFT, with a dipole correction, a 16×16 k-mesh and 0.15 eV of Gaussian smearing, from which the energies are extrapolated to none. r²SCAN+rVV10 (cutoff 570 eV) chose the structures. PBEsol (510 eV), rev-vdW-DF2 (510 eV) and RPBE (510 eV) relaxed those again wherever they give a value, with no wider search. All are on r²SCAN+rVV10's lattice. In the DFT code each final energy had a search for lower electronic states with collinear spins, which doesn't try every magnetic order. There is no spin–orbit, zero-point or thermal term, and no vibrations were calculated. The free atom is in each method's lowest state, which needn't be the real atom's.", "search": "Each layer has one atom in the face's smallest cell. It was relaxed from several symmetric places on each of the lowest stacks so far. Each method then relaxed the best again from a shifted start with no symmetry, while the other places may be saddles. The face's smallest cell allows nothing with a longer period, such as a slightly denser or looser layer, a dislocation, a ripple, or an alloy or antiferromagnetic order within a layer, any of which could lie lower. The clean face is unreconstructed too, which favours wetting where the real one reconstructs.", "definitions": "A layer's energy is the best stack's with it less the best without it, for each atom, over the unstrained bulk metal. If the first is negative, a whole layer is lower than large islands on this bare surface, so the metal wets it in equilibrium. If it's positive, this pseudomorphic layer alone doesn't wet.", "known_errors": "This method missed our own mark against measurements. In r²SCAN+rVV10 the first layer's sign gave the observed growth in 29 of 35 pairs, and wrongly said 'wets' in 1 and 'does not wet' in 5, while guessing that metals alone are wetted gets 29. Most of the latter misses are cobalt's. Real growth needn't be in equilibrium, and no nitride or carbide was among those pairs. On twelve of their own faces, metals' layers, which should be zero, were within 0.04 eV of it (about 1% of their cohesive energies). The smallest cell can hold a layer that isn't stable. ", "doubts": ["Some of these results are doubtful; see the notes after them."], "layers'_energies_over_the_bulk_metal_eV": {"layer 1": {"r²SCAN+rVV10": 0.22, "PBEsol": 0.66, "rev-vdW-DF2": 0.55, "RPBE": 0.39}, "layer 2": {"r²SCAN+rVV10": 0.15, "PBEsol": -0.15, "rev-vdW-DF2": -0.13, "RPBE": 0.01}, "layer 3": {"r²SCAN+rVV10": 0.3, "PBEsol": 0.47, "rev-vdW-DF2": 0.41, "RPBE": 0.25}}, "agreement_on_the_sign": {"layer 1": "all 4 methods agree", "layer 2": "the methods disagree", "layer 3": "all 4 methods agree"}, "first_layer's_change_of_the_surface_energy_J_per_m2": {"r²SCAN+rVV10": 0.46, "PBEsol": 1.37, "rev-vdW-DF2": 1.14, "RPBE": 0.81}, "first_layer's_binding_against_free_atoms_eV": {"r²SCAN+rVV10": 4.69, "PBEsol": 5.32, "rev-vdW-DF2": 5.01, "RPBE": 4.45}, "free_atom's_unpaired_electrons": {"r²SCAN+rVV10": 5.0, "PBEsol": 5.0, "rev-vdW-DF2": 5.0, "RPBE": 5.0}, "bulk_metal_cohesive_energy_eV": {"r²SCAN+rVV10": 4.91, "PBEsol": 5.97, "rev-vdW-DF2": 5.56, "RPBE": 4.83}, "in_r²SCAN+rVV10": {"surface_cell_ang": [[2.587, -1.494], [0.0, 2.987]], "bulk_metal": "bcc, with a = 2.975 Å", "principal_strains_of_the_layers_percent": {"against its own bcc (110)": [23.0, 0.4], "against fcc (111) at the same volume per atom": [12.7, 12.7]}, "clean_slab": {"work_function_eV": 4.57}, "with 1 layer": {"neighbours_beneath_from_the_first_layer_up": ["3 Ti at 2.71 Å, and straight above Ti at a depth of 4.52 Å"], "top_layer's_other_places_over_this_one_eV": {"1 Ti at 2.47 Å, and straight above Ti at a depth of 2.47 Å": 0.68}, "bader_charges_from_the_first_layer_up_e": [-0.33], "Hirshfeld_moments_from_the_first_layer_up_muB": [2.7], "top_layer's_d_band_centre_within_-10_to_8_eV_of_the_Fermi_level_eV": 1.1, "work_function_eV": 3.74, "atoms_ang": ["O 0.000 0.000 2.000", "Ti 1.725 0.000 2.950", "N 0.862 1.494 4.170", "Ti 0.000 0.000 5.389", "N 1.725 0.000 6.619", "Ti 0.862 1.493 7.840", "N 0.000 0.000 9.048", "Ti 1.725 0.000 10.267", "V 3.449 -2.987 12.364"]}, "with 2 layers": {"neighbours_beneath_from_the_first_layer_up": ["2 Ti at 2.68 Å", "2 V at 2.34 Å"], "bader_charges_from_the_first_layer_up_e": [-0.2, -0.07], "Hirshfeld_moments_from_the_first_layer_up_muB": [0.71, -2.23], "top_layer's_d_band_centre_within_-10_to_8_eV_of_the_Fermi_level_eV": 0.85, "work_function_eV": 3.68, "atoms_ang": ["O 0.000 0.000 2.000", "Ti 1.725 0.000 2.950", "N 0.862 1.494 4.170", "Ti 0.000 0.000 5.389", "N 1.727 0.004 6.624", "Ti 0.865 1.498 7.865", "N 0.002 0.004 9.059", "Ti 1.734 0.016 10.238", "V 3.113 -3.566 12.459", "V 4.447 -4.241 14.253"]}, "with 3 layers": {"neighbours_beneath_from_the_first_layer_up": ["1 Ti at 2.67 Å and 1 Ti at 2.68 Å", "2 V at 2.42 Å", "2 V at 2.39 Å, and straight above V at a depth of 3.78 Å"], "bader_charges_from_the_first_layer_up_e": [-0.23, -0.03, -0.03], "Hirshfeld_moments_from_the_first_layer_up_muB": [-0.62, 0.85, -2.39], "top_layer's_d_band_centre_within_-10_to_8_eV_of_the_Fermi_level_eV": 0.79, "work_function_eV": 3.69, "atoms_ang": ["O 0.000 0.000 2.000", "Ti 1.725 0.000 2.950", "N 0.862 1.494 4.170", "Ti 0.000 0.000 5.389", "N 1.726 0.002 6.623", "Ti 0.861 1.491 7.856", "N 0.000 -0.001 9.056", "Ti 1.736 0.020 10.245", "V 3.158 -3.489 12.449", "V 4.475 -4.192 14.355", "V 5.771 -4.932 16.225"]}}, "notes_on_the_results": {"doubts": ["The program questioned the state or energy of the free atom in PBEsol (fractionally_occupied_shell) and the free atom in rev-vdW-DF2 (fractionally_occupied_shell).", "The clean slab is magnetic in r²SCAN+rVV10, PBEsol, rev-vdW-DF2 and RPBE, which may be an artefact, and the energies there include whatever of that magnetism the metal quenches.", "With the stack of 2, a layer moved from r²SCAN+rVV10's structure by 0.5 Å in PBEsol and 0.5 Å in rev-vdW-DF2, so that energy is of another structure, which also affects any that is counted from it."]}, "run_times": ["r²SCAN+rVV10 relaxation of a clean slab (8 atoms): 151 s on 16 vCPUs (AMD EPYC).", "r²SCAN+rVV10 relaxation of whole layers, with the search for lower states, in the DFT code, 21 runs (9 to 11 atoms): 177 to 1,194 s each on 8 vCPUs (AMD EPYC, Intel Xeon).", "r²SCAN+rVV10 relaxation of whole layers from a shifted start, with no symmetry, in the DFT code, 3 runs (9 to 11 atoms): 100 to 262 s each on 8 vCPUs (AMD EPYC).", "PBEsol relaxation of a clean slab (8 atoms): 11 s on 16 vCPUs (AMD EPYC).", "PBEsol relaxation of whole layers, with the search for lower states, in the DFT code, 3 runs (9 to 11 atoms): 95 to 455 s each on 8 vCPUs (AMD EPYC).", "PBEsol relaxation of whole layers from a shifted start, with no symmetry, in the DFT code, 3 runs (9 to 11 atoms): 53 to 145 s each on 8 vCPUs (AMD EPYC).", "rev-vdW-DF2 relaxation of a clean slab (8 atoms): 10 s on 16 vCPUs (AMD EPYC).", "rev-vdW-DF2 relaxation of whole layers, with the search for lower states, in the DFT code, 4 runs (9 to 11 atoms): 97 to 211 s each on 8 vCPUs (AMD EPYC).", "rev-vdW-DF2 relaxation of whole layers from a shifted start, with no symmetry, in the DFT code, 3 runs (9 to 11 atoms): 65 to 187 s each on 8 vCPUs (AMD EPYC).", "RPBE relaxation of a clean slab (8 atoms): 12 s on 16 vCPUs (AMD EPYC).", "RPBE relaxation of whole layers, with the search for lower states, in the DFT code, 3 runs (9 to 11 atoms): 105 to 224 s each on 8 vCPUs (AMD EPYC).", "RPBE relaxation of whole layers from a shifted start, with no symmetry, in the DFT code, 3 runs (9 to 11 atoms): 49 to 180 s each on 8 vCPUs (AMD EPYC).", "r²SCAN+rVV10 single point of a clean slab, with the search for lower states, in the DFT code (8 atoms): 94 s on 16 vCPUs (AMD EPYC).", "r²SCAN+rVV10 states of a free atom in the DFT code (1 atoms): 83 s on 8 vCPUs (AMD EPYC).", "r²SCAN+rVV10 relaxation of a bulk metal in the DFT code (1 atoms): 23 s on 8 vCPUs (AMD EPYC).", "PBEsol single point of a clean slab, with the search for lower states, in the DFT code (8 atoms): 49 s on 16 vCPUs (AMD EPYC).", "PBEsol states of a free atom in the DFT code (1 atoms): 27 s on 8 vCPUs (AMD EPYC).", "PBEsol relaxation of a bulk metal in the DFT code (1 atoms): 10 s on 8 vCPUs (AMD EPYC).", "rev-vdW-DF2 single point of a clean slab, with the search for lower states, in the DFT code (8 atoms): 74 s on 16 vCPUs (AMD EPYC).", "rev-vdW-DF2 states of a free atom in the DFT code (1 atoms): 82 s on 8 vCPUs (AMD EPYC).", "rev-vdW-DF2 relaxation of a bulk metal in the DFT code (1 atoms): 11 s on 8 vCPUs (AMD EPYC).", "RPBE single point of a clean slab, with the search for lower states, in the DFT code (8 atoms): 52 s on 16 vCPUs (AMD EPYC).", "RPBE states of a free atom in the DFT code (1 atoms): 34 s on 8 vCPUs (AMD EPYC).", "RPBE relaxation of a bulk metal in the DFT code (1 atoms): 10 s on 8 vCPUs (AMD EPYC)."]}